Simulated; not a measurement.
{"series": "Adsorption of ZrCl4 on NHx-ended nitrides, beyond DFT", "what_changes": "the nitride", "about": "These values are gathered from the members' own records, and the series may have further members that aren't given here. A pair of members is compared in the methods that have both. The methods disagree on it if two put it in opposite orders, each by more than any stated margin, and it's otherwise too close to tell if one is within that margin. Signs are counted likewise. A percentage is null where the mean size is within the margin. Agreement between methods doesn't show that they're right.", "quantities": [{"quantity": "adsorption energy, in eV", "methods_and_checks": ["Plane-wave PAW DFT, with one adsorbate in a periodic slab's cell. A learned potential proposed the poses, r²SCAN+rVV10 relaxed the best, and the other functionals took its lowest structure, which they relaxed again on metals and left as it was elsewhere, so another form may be lower in them. Each value is for the lowest structure found in which the adsorbate stays whole, counted from the clean slab and the free adsorbate, and is negative for binding. A member that reacted in every start, or in effect in its lowest structure, is missing. Reactions weren't searched for and no barrier was calculated, so a member with no remark on a lower product may be only metastable too. Members can also differ in their cell, as each one's coverage shows, and unlike surfaces in their slab's thickness and in how fully they're ended. The methods beyond DFT are single points on r²SCAN+rVV10's structures. The RPA takes the whole slab and PBEsol's orbitals, and rSE adds renormalised single excitations. A CCSD(T)-corrected value is RPA+rSE's on the slab, or failing that r²SCAN+rVV10's, plus CCSD(T)'s difference from it on a capped cluster."], "members": [{"member": "β-Si₃N₄(0001) with 6.0 NH₂ and 6.0 NH per nm²", "note": "0.7 per nm²; Zr bonded to the surface's N at 2.00 Å, hydrogen-bonded, with 1 N–H bond of the slab opened; in r²SCAN+rVV10 its class is unchecked against measurements; in RPA+rSE its class is unchecked against measurements", "RPA+rSE": -1.44, "RPA": -1.3, "r²SCAN+rVV10": -1.54, "rev-vdW-DF2": -1.35, "RPBE-D3": -1.41, "HSE06-D3": -1.81, "ωB97M-V": -1.58}, {"member": "TiN(111), with a full layer of NH in the places of the next N", "note": "1.1 per nm²; Zr bonded to the surface's N at 2.31 Å, hydrogen-bonded; in r²SCAN+rVV10 its class is unchecked against measurements; in RPA its class is unchecked against measurements", "RPA": -1.44, "r²SCAN+rVV10": -1.66, "rev-vdW-DF2": -1.42, "vdW-DF2": -0.67}], "agreement": {"margin": 0.05, "all methods": {"on_each_member's_sign": {"agree": 2, "disagree": 0}, "on_each_pair's_order": {"agree": 1, "disagree": 0}}, "r²SCAN+rVV10 against RPA": {"on_each_member's_sign": {"agree": 2, "disagree": 0}, "on_each_pair's_order": {"agree": 1, "disagree": 0}, "mean_difference": -0.23, "mean_absolute_difference_as_percent_of_the_mean_size": 16.8, "mean_absolute_difference_in_changes_between_members_as_percent_of_their_mean_size": 14.3}, "rev-vdW-DF2 against RPA": {"on_each_member's_sign": {"agree": 2, "disagree": 0}, "on_each_pair's_order": {"agree": 1, "disagree": 0}, "mean_difference": -0.015, "mean_absolute_difference_as_percent_of_the_mean_size": 2.6, "mean_absolute_difference_in_changes_between_members_as_percent_of_their_mean_size": 50.0}}}]}